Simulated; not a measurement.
{"property": "nucleation of a metal on a surface: a small cluster, flat against heaped", "metal": "Ru", "atoms": 4, "substrate": "Pt(111)", "series": ["Ru clusters on Pt(111), by the number of atoms", "Clusters of 4 atoms on Pt(111), by the metal", "Clusters of 4 Ru atoms, by the substrate"], "slab": "The slab was cut from the bulk crystal, and its lowest 32 atoms are held. Its cell has 64 atoms.", "method": "Plane-wave PAW DFT, with a dipole correction, a 3×3 k-mesh and 0.15 eV of Gaussian smearing, from which the energies are extrapolated to none. r²SCAN+rVV10 (cutoff 570 eV) chose the structures. RPBE (420 eV) and PBEsol (420 eV) relaxed those again wherever they give a value, with no wider search. Each of these has its own lattice constant. In the DFT code each final energy had a search for lower electronic states with collinear spins, which doesn't try every magnetic order. There is no spin–orbit, zero-point or thermal term, and no vibrations were calculated. The free atom is in each method's lowest state, which needn't be the real atom's.", "search": "The learned potentials PET-MAD-S v1.6.0 and PET-OMat-S v1.0.0 (with D3) relaxed 200 random, grown and altered starts, and any that split or came within 4.3 Å of its periodic image was dropped. r²SCAN+rVV10 at 450 eV on a 2×2 k-mesh shifted off Γ began to relax 13 of their low structures, and went on with 6, of which 3 had the full settings. A potential also chose some of the relaxations' steps, but every structure here ends on DFT's own forces (at most 0.06 eV/Å, or 0.08 in the other relaxed methods).", "definitions": "A cluster is heaped if an atom sits on top of others, or stands over 1.2 Å above one and clearly further from the slab, so an upright one counts. Any other is called flat, and can be tilted, puckered or even three-dimensional. Either may be a saddle. One under which a bond of the slab has parted counts apart, as reacted. Reactions, alloying and defects weren't searched for. But for their difference, the energies are of the lower of flat and heaped, and a positive binding is a gain.", "known_errors": "This method missed our own marks against measurements. In r²SCAN+rVV10, dimers' binding on metals had a median error of 47% (0.09 eV; always guessing the measured median gives 34%), too strong in 6 of 14, with the right sign in 10 of 11 changes over 0.1 eV. Lone atoms' binding, nearly all on metals, had a median error of 26% (0.53 eV; always guessing the measured median gives 15%), too strong in 21 of 26, with the right sign in 48 of 62 changes over 0.1 eV. Whether the flat cluster of six is the lower gave the observed wetting in 50 of 59 pairs, and wrongly said 'wets' in 9 and 'does not wet' in 0, while guessing that metals alone are wetted gets 50. No nitride, silica or passivated face was among these. A search of twice the effort from another seed, on 25 random pairs of this sort, ended over 0.1 eV lower for 8 of 129 structures and as much higher for 1 (by at most 1.2 eV, or 11% of that one's binding against free atoms). It found 6 forms that the first hadn't, and missed 3. With a denser mesh (and a metal one layer thicker) or a wider sheet, the binding per atom of 12 clusters of four against free atoms moved by at most 0.09 eV (2%). Heaped less flat moved by at most 0.11 eV (10% of its mean size), but for one case whose new search missed the lowest heap, by 2.0 eV.", "doubts": ["Some of these results are doubtful; see the notes after them."], "energies_eV": {"heaped less flat, for the whole cluster (positive if flat is lower)": {"r²SCAN+rVV10": 1.28, "RPBE": 0.9, "PBEsol": 1.19}, "binding per atom, against lone adatoms": {"r²SCAN+rVV10": 0.41, "RPBE": 0.58, "PBEsol": 0.9}, "binding of the last atom, against a lone adatom": {"r²SCAN+rVV10": 0.62, "RPBE": 1.04, "PBEsol": 1.55}, "energy per atom over the bulk metal": {"r²SCAN+rVV10": 1.44, "RPBE": 1.33, "PBEsol": 1.6}, "binding per atom, against free atoms": {"r²SCAN+rVV10": 5.23, "RPBE": 4.65, "PBEsol": 6.17}, "binding against two clusters, of 2 and 2 atoms": {"r²SCAN+rVV10": 1.21, "RPBE": 1.32, "PBEsol": 1.73}}, "agreement_on_the_sign": {"heaped less flat, for the whole cluster (positive if flat is lower)": "all 3 methods agree", "binding per atom, against lone adatoms": "all 3 methods agree"}, "structures_in_r²SCAN+rVV10": {"surface_cell_ang": [[11.1, 0.0], [5.55, 9.62]], "flat": {"shape": "planar", "raised_atoms": 0, "distances_between_neighbours_ang": [2.29, 2.29, 2.38, 2.4], "each_atom's_nearest_in_the_slab_ang": ["Pt 2.50, Pt 2.69, Pt 2.78", "Pt 2.50, Pt 2.69, Pt 2.77", "Pt 2.54, Pt 2.65, Pt 2.74", "Pt 2.54, Pt 2.65, Pt 2.74"], "heights_over_the_clean_slab's_highest_atom_but_H_ang": [2.02, 2.02, 2.02, 2.02], "largest_move_of_a_slab_atom_but_H_ang": 0.22, "bader_charge_e": 1.05, "atoms'_Hirshfeld_moments_muB": [0.9, 0.8, 0.9, 0.9], "moment_of_the_cell_muB": -0.9, "work_function_eV": 4.74, "binding_within_the_cluster_lifted_off_and_frozen_eV": 10.13, "binding_of_that_frozen_cluster_to_the_slab_eV": 10.78, "distance_to_its_periodic_image_ang": 8.0, "atoms_from_its_middle_ang": ["Ru -1.19 1.15 0.00", "Ru 1.19 1.14 0.00", "Ru -1.20 -1.15 0.00", "Ru 1.20 -1.15 0.00"], "nearest_slab_atoms_ang": ["Pt 1.41 0.05 -2.24", "Pt -1.43 0.05 -2.23", "Pt 0.00 -2.50 -1.94", "Pt 0.00 2.60 -1.93", "Pt 2.80 -2.38 -1.85", "Pt -2.80 -2.39 -1.85", "Pt 2.79 2.47 -1.84", "Pt -2.79 2.47 -1.85"]}, "heaped": {"shape": "three-dimensional", "raised_atoms": 1, "distances_between_neighbours_ang": [2.26, 2.26, 2.42, 2.43, 2.64, 3.13], "each_atom's_nearest_in_the_slab_ang": ["Pt 2.51, Pt 2.57, Pt 2.62", "Pt 3.50", "Pt 2.59, Pt 2.59, Pt 2.77", "Pt 2.52, Pt 2.57, Pt 2.61"], "heights_over_the_clean_slab's_highest_atom_but_H_ang": [1.97, 3.57, 2.04, 1.97], "largest_move_of_a_slab_atom_but_H_ang": 0.18, "bader_charge_e": 0.99, "atoms'_Hirshfeld_moments_muB": [0.5, 0.6, 1.5, 0.6], "moment_of_the_cell_muB": 2.7, "work_function_eV": 4.43, "binding_within_the_cluster_lifted_off_and_frozen_eV": 9.79, "binding_of_that_frozen_cluster_to_the_slab_eV": 9.85, "distance_to_its_periodic_image_ang": 8.0, "atoms_from_its_middle_ang": ["Ru -1.11 -1.17 -0.42", "Ru -0.61 0.34 1.18", "Ru 1.27 -0.73 -0.34", "Ru 0.45 1.55 -0.41"], "nearest_slab_atoms_ang": ["Pt -2.64 -1.78 -2.31", "Pt 0.23 3.19 -2.31", "Pt 0.29 -1.85 -2.46", "Pt 1.75 0.70 -2.46", "Pt -1.21 0.70 -2.25", "Pt 3.04 -1.74 -2.22"]}}, "lone_adatom": {"binding_against_the_free_atom_eV": {"r²SCAN+rVV10": 4.82, "RPBE": 4.07, "PBEsol": 5.27}, "in_r²SCAN+rVV10": {"each_atom's_nearest_in_the_slab_ang": ["Pt 2.46, Pt 2.46, Pt 2.46"], "heights_over_the_clean_slab's_highest_atom_but_H_ang": [1.78], "largest_move_of_a_slab_atom_but_H_ang": 0.17, "bader_charge_e": 0.53, "atoms'_Hirshfeld_moments_muB": [2.7], "moment_of_the_cell_muB": 7.3, "work_function_eV": 5.05}}, "free_atom's_unpaired_electrons": {"r²SCAN+rVV10": 4.0, "RPBE": 4.0, "PBEsol": 4.0}, "bulk_metal_cohesive_energy_eV": {"r²SCAN+rVV10": 6.67, "RPBE": 5.98, "PBEsol": 7.77}, "clean_slab_in_r²SCAN+rVV10": {"work_function_eV": 5.83}, "other_runs": "Those of the lone adatom, the clean slab and the other references are in this pair's record of two atoms, and each smaller cluster's in its own.", "notes_on_the_results": {"doubts": ["Under the lone adatom, the slab's own moment changed by +5 μB in r²SCAN+rVV10.", "The program questioned the state or energy of the flat cluster of 3 in r²SCAN+rVV10 (unconfirmed_state), the heaped cluster in r²SCAN+rVV10 (unconfirmed_state) and the clean slab in r²SCAN+rVV10 (unconfirmed_nonmagnetic_state)."]}, "run_times": ["search for a cluster's structures on the learned potential PET-MAD-S v1.6.0 (68 atoms): 444 s on 8 vCPUs (AMD EPYC).", "search for a cluster's structures on the learned potential PET-OMat-S v1.0.0 (68 atoms): 273 s on 8 vCPUs (AMD EPYC).", "r²SCAN+rVV10 points of a first look at a cluster (first steps chosen on PET-MAD-S v1.6.0, corrected to them), in the DFT code, 8 runs (68 atoms): 247 to 757 s each on 8 vCPUs (AMD EPYC, Intel Xeon).", "r²SCAN+rVV10 points of a first look at a cluster (first steps chosen on PET-OMat-S v1.0.0, corrected to them), in the DFT code, 5 runs (68 atoms): 264 to 1,049 s each on 8 vCPUs (AMD EPYC, Intel Xeon).", "r²SCAN+rVV10 points that relax a cluster (first steps chosen on PET-MAD-S v1.6.0, corrected to them), in the DFT code (68 atoms): 294 s on 8 vCPUs (Intel Xeon).", "r²SCAN+rVV10 points that relax a cluster, with the search for lower states (first steps chosen on PET-MAD-S v1.6.0, corrected to them), in the DFT code, 3 runs (68 atoms): 902 to 5,180 s each on 16 vCPUs (AMD EPYC, Intel Xeon).", "RPBE points that relax a cluster, with the search for lower states (first steps chosen on PET-MAD-S v1.6.0, corrected to them), in the DFT code, 2 runs (68 atoms): 342 to 590 s each on 16 vCPUs (AMD EPYC).", "PBEsol points that relax a cluster, with the search for lower states (first steps chosen on PET-MAD-S v1.6.0, corrected to them), in the DFT code, 2 runs (68 atoms): 1,072 to 1,116 s each on 16 vCPUs (AMD EPYC, Intel Xeon).", "r²SCAN+rVV10 single points of a cluster lifted off its slab, with the search for lower states, in the DFT code, 2 runs (4 atoms): 213 to 521 s each on 8 vCPUs (AMD EPYC, Intel Xeon)."]}